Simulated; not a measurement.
{"property": "ideal tensile strength", "host": "TiN", "host_structure": "rock-salt", "load": "tension along [1 0 0]", "guest": "Cl on 1 of 8 N sites", "cell": "Ti8N7Cl", "series": ["The ideal strength of rock-salt TiN in tension along [1 0 0], with a guest on 1 of 8 N sites", "The ideal strength of rock-salt TiN in tension along [1 0 0], by its share of Cl on N sites"], "definition": "The crystal is stretched along [1 0 0], which is z, with its atoms and the other five stresses relaxed. The x axis is along [0 1 0]. The guests form an ordered, neutral superlattice, whether or not so much would dissolve. Its planes of guests can set the peak, so a random solution's strength may be quite different. The ideal strength is the first peak of the true stress against the engineering strain, along a path that keeps the cell's periodicity and the symmetry that the load leaves. It is an upper bound for a crystal with no defects, and real ones usually fail far below it.", "method": "r²SCAN, PBEsol and RPBE each relaxed the crystal and followed its own path, in VASP 6.6.1 (a patched build), in a cell of 16 atoms with 729 k-points and Methfessel–Paxton smearing of 0.2 eV. All values are from plane waves to 600 eV and the PAW datasets Ti_sv_GW, N_GW_new and Cl_h. Stresses were corrected for the basis's Pulay stress. An optimiser of ours relaxed whatever the load's symmetry leaves free, until what was left should change the stress by about 1% or 0.02 GPa, though a point, even the peak, can be some 6% high where the crystal is about to give way. The highest point was then nudged, within that symmetry, and relaxed again more tightly. A fall of under 2% or 0.12 GPa isn't counted as a peak. The peak is the highest calculated point, so its strain can be off by half a step, and its stress can be about 2% low. The runs had no spin, and at the highest stress a start from parallel moments found no lower state. With no load, the cell was also relaxed from a shake, which found nothing over 0.015 eV lower. The pure host that it's compared with was followed in the same supercell, with only the symmetry of the guest's site, so that it too can give way by a soft phonon that those allow. The pure host's path, on its own usual k-mesh, was tested near its highest stress, and further back if it was unstable there. The test took the phonons by finite displacements (Phonopy), at the 16 wavevectors of a supercell of 32 atoms with 216 k-points, and long waves in every direction from the elastic constants under that stress. It misses instabilities at other wavevectors, and any that has healed by that strain. Wavevectors are in the conventional cell's reciprocal vectors. There is no spin–orbit coupling, zero-point motion or temperature.", "known_errors": "Values of this sort haven't been checked against measurements. In a sample of cases, a finer k-mesh with less smearing moved most peaks by under 1%, but several metals' by up to 7%. Where a curve pauses, the mesh can also decide whether that pause counts as the first peak, and so change the value severalfold. Single points in a second code, our DFT code, on the same structures gave most peak stresses within 2%, and all over 1 GPa within 6%. A metal's first slope is less certain than its peak. In tests of a metal with a guest, the finer mesh moved changes from the pure host of under 20% by up to 2 percentage points, so a smaller change means little.", "peak_stress_GPa": {"r2SCAN": 26.3, "PBEsol": 27.7, "RPBE": 21.4}, "agreement": "The methods span 6.3 GPa, or 25% of their mean size.", "strain_at_the_peak_percent": {"r2SCAN": 17.5, "PBEsol": 15.0, "RPBE": 15.0}, "how_the_path_ends": {"r2SCAN, PBEsol and RPBE": "The stress passes through a smooth peak."}, "earlier_instability": "Whether a distortion that the path forbids sets in earlier wasn't tested. In r²SCAN, in the pure host, the path becomes unstable at about 7.6% strain and 28.1 GPa, which is 83% of its highest stress of 34.1 in its own cell, by a soft phonon at q = (0.5, 0, -0.5). So the guest's cell may not reach its peak either.", "pure_host_peak_stress_on_the_same_k_points_GPa": {"r2SCAN": 31.8, "PBEsol": 33.2, "RPBE": 26.4}, "change_from_the_pure_host_percent": {"r2SCAN": -17.4, "PBEsol": -16.6, "RPBE": -19.2}, "agreement_on_the_change": "The methods agree on the sign. They span 2.6 percentage points, or 15% of their mean size.", "unstrained_crystal": {"space_group": "Fm-3m (225)", "conventional_cell_to_which_the_indices_refer_as_a_mean_over_the_supercell": {"r2SCAN": {"a_ang": 4.342}, "PBEsol": {"a_ang": 4.309}, "RPBE": {"a_ang": 4.388}}, "volume_that_the_guest_adds_good_to_about_1_r2SCAN_ang3": 12.2, "structure_r2SCAN": {"cell_ang": [[4.342, 4.342, 0.0], [-4.342, 0.0, 4.342], [0.0, -4.342, 4.342]], "atoms_ang": ["Ti 0.000 0.000 0.000", "Ti 2.171 -0.206 2.171", "N 0.000 -2.171 4.342", "Ti -0.206 2.171 2.171", "N -2.171 0.000 4.342", "Ti -2.171 -2.171 4.547", "N 0.000 0.000 6.512", "Ti 2.171 2.171 -0.206", "N 0.000 0.000 2.171", "Ti 0.206 -2.171 2.171", "N 2.171 0.000 4.342", "Ti -2.171 0.206 2.171", "N 0.000 2.171 4.342", "Ti 0.000 0.000 4.342", "N -2.171 -2.171 6.512", "Cl 2.171 2.171 2.171"]}}, "path_r2SCAN": {"columns": ["strain_percent", "stress_GPa", "energy_meV_per_atom", "volume_change_percent", "strain_along_x_percent", "strain_along_y_percent", "the_Ti–Cl_bond_that_stretches_most_ang"], "rows": ["0.0 | 0.0 | 0.0 | 0.0 | 0.0 | 0.0 | 2.376", "1.0 | 4.65 | 1.5 | 0.7 | -0.2 | -0.2 | 2.405", "2.5 | 10.6 | 9.0 | 1.7 | -0.4 | -0.4 | 2.448", "5.0 | 17.8 | 32.0 | 3.4 | -0.8 | -0.8 | 2.521", "7.5 | 22.2 | 63.8 | 5.0 | -1.2 | -1.2 | 2.593", "10.0 | 24.4 | 100.4 | 6.6 | -1.6 | -1.6 | 2.665", "12.5 | 25.7 | 139.3 | 8.2 | -1.9 | -1.9 | 2.74", "15.0 | 26.2 | 179.2 | 9.9 | -2.3 | -2.3 | 2.82", "17.5 | 26.3 | 219.5 | 11.6 | -2.6 | -2.6 | 2.896", "20.0 | 25.7 | 259.1 | 13.3 | -2.8 | -2.8 | 2.977", "22.5 | 25.0 | 297.6 | 15.0 | -3.1 | -3.1 | 3.043"]}, "path_PBEsol_strain_percent_and_stress_GPa": "0.0 0.0; 1.0 4.94; 2.5 11.3; 5.0 19.1; 7.5 23.7; 10.0 26.0; 12.5 27.2; 15.0 27.7; 17.5 27.5; 20.0 26.9", "path_RPBE_strain_percent_and_stress_GPa": "0.0 0.0; 1.0 3.99; 2.5 9.03; 5.0 15.0; 7.5 18.4; 10.0 20.1; 12.5 21.0; 15.0 21.4; 17.5 21.2; 20.0 20.7", "at_the_highest_stress_r2SCAN": {"space_group": "I4/mmm (139)", "stresses_xx_yy_zz_yz_xz_xy_GPa_tension_positive": [0.01, 0.01, 26.3, 0.0, 0.0, 0.0], "bonds_in_the_cell_with_their_lengths_unstrained_and_here_ang": ["2 Ti–Cl: 2.38 to 2.90", "4 Ti–N: 2.17 to 2.55", "8 Ti–N: 2.18 to 2.56", "2 Ti–N: 1.97 to 2.21", "8 Ti–N: 2.18 to 2.14", "8 Ti–N: 2.18 to 2.13", "8 Ti–N: 2.17 to 2.12", "4 Ti–Cl: 2.38 to 2.32", "4 Ti–N: 1.97 to 1.91"], "structure": {"cell_ang": [[4.231, 4.231, 0.0], [-4.231, 0.0, 5.101], [0.0, -4.231, 5.101]], "atoms_ang": ["Ti 0.000 0.000 0.000", "Ti 2.115 -0.209 2.551", "N 0.000 -2.115 5.101", "Ti -0.209 2.115 2.551", "N -2.115 0.000 5.101", "Ti -2.115 -2.115 5.447", "N 0.000 0.000 7.652", "Ti 2.115 2.115 -0.346", "N 0.000 0.000 2.551", "Ti 0.209 -2.115 2.551", "N 2.115 0.000 5.101", "Ti -2.115 0.209 2.551", "N 0.000 2.115 5.101", "Ti 0.000 0.000 5.101", "N -2.115 -2.115 7.652", "Cl 2.115 2.115 2.551"]}}, "run_times": ["r²SCAN relaxation of the crystal, in VASP, 2 runs (2 atoms): 29 to 165 s each on 16 vCPUs (AMD EPYC).", "r²SCAN relaxations of the crystal with its guest, in VASP (16 atoms): 1,816 s on 32 vCPUs (Intel Xeon).", "r²SCAN relaxations along the path, in VASP, 8 runs (16 atoms): 880 to 1,695 s each on 32 vCPUs (AMD EPYC, Intel Xeon).", "r²SCAN relaxations along the path, in VASP (2 atoms): 440 s on 16 vCPUs (AMD EPYC).", "r²SCAN phonons and stiffness of the unstrained crystal, in VASP (32 atoms): 1,745 s on 32 vCPUs (AMD EPYC).", "r²SCAN phonons and stiffness of the strained crystal, in VASP, 3 runs (32 atoms): 2,077 to 3,383 s each on 32 vCPUs (AMD EPYC, Intel Xeon).", "r²SCAN relaxation of the crystal, in VASP (16 atoms): 159 s on 32 vCPUs (AMD EPYC).", "r²SCAN single point at the peak, and a trial of moments, in VASP (16 atoms): 937 s on 32 vCPUs (AMD EPYC).", "PBEsol relaxation of the crystal, in VASP, 2 runs (16 atoms): 239 to 317 s each on 32 vCPUs (AMD EPYC, Intel Xeon).", "PBEsol relaxations along the path, in VASP, 5 runs (16 atoms): 932 to 1,485 s each on 32 vCPUs (AMD EPYC, Intel Xeon).", "RPBE relaxation of the crystal, in VASP, 2 runs (16 atoms): 172 to 333 s each on 32 vCPUs (AMD EPYC).", "RPBE relaxations along the path, in VASP, 6 runs (16 atoms): 548 to 1,350 s each on 32 vCPUs (AMD EPYC)."]}